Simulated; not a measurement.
{"series": "Wet etching by H₂F₃⁻, with 3 further water molecules: M(OH)₂ with two M′H₃ groups, one of which leaves", "what_changes": "the elements M and M′", "about": "These values are gathered from the members' own records, and the series may have further members that aren't given here. A pair of members is compared in the methods that have both. The methods disagree on it if two put it in opposite orders, each by more than any stated margin, and it's otherwise too close to tell if one is within that margin. Signs are counted likewise. A percentage is null where the mean size is within the margin. Agreement between methods doesn't show that they're right.", "quantities": [{"quantity": "the free-energy barrier at 25 °C, in kJ/mol, as the largest rise from the separate reactants, their complex or an intermediate", "methods_and_checks": ["Each cluster is a free molecule, whose name gives the bond that breaks after a dash, or as atoms 1 and 2 of its SMILES, and one step's rate isn't a film's etch rate. The functionals' values are def2-TZVPD single points by PySCF 2.15.1, in SMD water unless another continuum is named, on B3LYP-D4's structures, which a learned potential proposed, and with B3LYP-D4's vibrations. Any CCSD(T) is Psi4 1.11's DLPNO, with MP2's correction to the basis limit and ωB97M-V's solvation. The separate reactants are the cluster alone, and the etchant with its waters, each at 1 mol/L but for water, which is pure. Every method's barrier is along the path whose top is the lowest found by ωB97M-V, though it may start from a minimum beside that path, and every method's highest free energy is on that same path, which needn't be the lowest by the other methods. These calculations missed their check against measurements. ωB97M-V's barriers are 13 kJ/mol (17%) off on average for molecules in water, and order 49 of 53 clearly different pairs rightly, but its differences are about as far off as the measured ones are large. Against films' etch rates it's 27 kJ/mol (30%) off for Si, Ge and their compounds, and 44 (54%) too low for metals' oxides. It orders only 24 of 35 clear pairs of films rightly, and wrongly makes nitride faster than silica in dilute HF, and Ge slower than Si in H₂O₂."], "members": [{"member": "Si(SiH₃)(OH)₂–SiH₃", "note": "Associative.", "ωB97M-V": 48.4, "PBE0-D3(BJ)": 54.1, "r²SCAN-D4": 44.5, "LC-ωPBE-D3(BJ)": 72.3, "ωB97M-V in C-PCM": 51.4}, {"member": "Si(GeH₃)(OH)₂–GeH₃", "note": "Associative.", "ωB97M-V": 43.7, "PBE0-D3(BJ)": 52.9, "r²SCAN-D4": 44.3, "LC-ωPBE-D3(BJ)": 58.7, "ωB97M-V in C-PCM": 47.8}, {"member": "Ge(SiH₃)(OH)₂–SiH₃", "note": "Direct.", "ωB97M-V": 136.7, "PBE0-D3(BJ)": 136.9, "r²SCAN-D4": 126.6, "LC-ωPBE-D3(BJ)": 155.4, "ωB97M-V in C-PCM": 142.5}, {"member": "Ge(GeH₃)(OH)₂–GeH₃", "note": "Associative.", "ωB97M-V": 118.8, "PBE0-D3(BJ)": 118.0, "r²SCAN-D4": 108.3, "LC-ωPBE-D3(BJ)": 138.8, "ωB97M-V in C-PCM": 117.7}], "agreement": {"margin": 4.0, "all methods": {"on_each_member's_sign": {"agree": 4, "disagree": 0}, "on_each_pair's_order": {"agree": 5, "disagree": 0, "too_close_to_tell": 1}}, "PBE0-D3(BJ) against ωB97M-V": {"on_each_member's_sign": {"agree": 4, "disagree": 0}, "on_each_pair's_order": {"agree": 5, "disagree": 0, "too_close_to_tell": 1}, "mean_difference": 3.58, "mean_absolute_difference_as_percent_of_the_mean_size": 4.6, "mean_absolute_difference_in_changes_between_members_as_percent_of_their_mean_size": 10.2}, "r²SCAN-D4 against ωB97M-V": {"on_each_member's_sign": {"agree": 4, "disagree": 0}, "on_each_pair's_order": {"agree": 5, "disagree": 0, "too_close_to_tell": 1}, "mean_difference": -5.97, "mean_absolute_difference_as_percent_of_the_mean_size": 7.2, "mean_absolute_difference_in_changes_between_members_as_percent_of_their_mean_size": 11.3}, "LC-ωPBE-D3(BJ) against ωB97M-V": {"on_each_member's_sign": {"agree": 4, "disagree": 0}, "on_each_pair's_order": {"agree": 6, "disagree": 0}, "mean_difference": 19.4, "mean_absolute_difference_as_percent_of_the_mean_size": 22.3, "mean_absolute_difference_in_changes_between_members_as_percent_of_their_mean_size": 8.0}, "ωB97M-V in C-PCM against ωB97M-V": {"on_each_member's_sign": {"agree": 4, "disagree": 0}, "on_each_pair's_order": {"agree": 5, "disagree": 0, "too_close_to_tell": 1}, "mean_difference": 2.95, "mean_absolute_difference_as_percent_of_the_mean_size": 4.0, "mean_absolute_difference_in_changes_between_members_as_percent_of_their_mean_size": 6.2}}}, {"quantity": "the path's highest free energy above the separate reactants at 25 °C, in kJ/mol", "methods_and_checks": ["Each cluster is a free molecule, whose name gives the bond that breaks after a dash, or as atoms 1 and 2 of its SMILES, and one step's rate isn't a film's etch rate. The functionals' values are def2-TZVPD single points by PySCF 2.15.1, in SMD water unless another continuum is named, on B3LYP-D4's structures, which a learned potential proposed, and with B3LYP-D4's vibrations. Any CCSD(T) is Psi4 1.11's DLPNO, with MP2's correction to the basis limit and ωB97M-V's solvation. The separate reactants are the cluster alone, and the etchant with its waters, each at 1 mol/L but for water, which is pure. Every method's barrier is along the path whose top is the lowest found by ωB97M-V, though it may start from a minimum beside that path, and every method's highest free energy is on that same path, which needn't be the lowest by the other methods. These calculations missed their check against measurements. ωB97M-V's barriers are 13 kJ/mol (17%) off on average for molecules in water, and order 49 of 53 clearly different pairs rightly, but its differences are about as far off as the measured ones are large. Against films' etch rates it's 27 kJ/mol (30%) off for Si, Ge and their compounds, and 44 (54%) too low for metals' oxides. It orders only 24 of 35 clear pairs of films rightly, and wrongly makes nitride faster than silica in dilute HF, and Ge slower than Si in H₂O₂."], "members": [{"member": "Si(SiH₃)(OH)₂–SiH₃", "ωB97M-V": 48.4, "PBE0-D3(BJ)": 54.1, "r²SCAN-D4": 44.5, "LC-ωPBE-D3(BJ)": 72.3, "ωB97M-V in C-PCM": 51.4}, {"member": "Si(GeH₃)(OH)₂–GeH₃", "ωB97M-V": 43.7, "PBE0-D3(BJ)": 52.9, "r²SCAN-D4": 44.3, "LC-ωPBE-D3(BJ)": 58.7, "ωB97M-V in C-PCM": 47.8}, {"member": "Ge(SiH₃)(OH)₂–SiH₃", "ωB97M-V": 136.7, "PBE0-D3(BJ)": 136.9, "r²SCAN-D4": 126.6, "LC-ωPBE-D3(BJ)": 155.4, "ωB97M-V in C-PCM": 142.5}, {"member": "Ge(GeH₃)(OH)₂–GeH₃", "ωB97M-V": 118.8, "PBE0-D3(BJ)": 118.0, "r²SCAN-D4": 108.3, "LC-ωPBE-D3(BJ)": 138.8, "ωB97M-V in C-PCM": 117.7}], "agreement": {"margin": 4.0, "all methods": {"on_each_member's_sign": {"agree": 4, "disagree": 0}, "on_each_pair's_order": {"agree": 5, "disagree": 0, "too_close_to_tell": 1}}, "PBE0-D3(BJ) against ωB97M-V": {"on_each_member's_sign": {"agree": 4, "disagree": 0}, "on_each_pair's_order": {"agree": 5, "disagree": 0, "too_close_to_tell": 1}, "mean_difference": 3.58, "mean_absolute_difference_as_percent_of_the_mean_size": 4.6, "mean_absolute_difference_in_changes_between_members_as_percent_of_their_mean_size": 10.2}, "r²SCAN-D4 against ωB97M-V": {"on_each_member's_sign": {"agree": 4, "disagree": 0}, "on_each_pair's_order": {"agree": 5, "disagree": 0, "too_close_to_tell": 1}, "mean_difference": -5.97, "mean_absolute_difference_as_percent_of_the_mean_size": 7.2, "mean_absolute_difference_in_changes_between_members_as_percent_of_their_mean_size": 11.3}, "LC-ωPBE-D3(BJ) against ωB97M-V": {"on_each_member's_sign": {"agree": 4, "disagree": 0}, "on_each_pair's_order": {"agree": 6, "disagree": 0}, "mean_difference": 19.4, "mean_absolute_difference_as_percent_of_the_mean_size": 22.3, "mean_absolute_difference_in_changes_between_members_as_percent_of_their_mean_size": 8.0}, "ωB97M-V in C-PCM against ωB97M-V": {"on_each_member's_sign": {"agree": 4, "disagree": 0}, "on_each_pair's_order": {"agree": 5, "disagree": 0, "too_close_to_tell": 1}, "mean_difference": 2.95, "mean_absolute_difference_as_percent_of_the_mean_size": 4.0, "mean_absolute_difference_in_changes_between_members_as_percent_of_their_mean_size": 6.2}}}]}